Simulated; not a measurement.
{"property": "structure and energy of a dislocation's core", "host": "AlP", "host_structure": "zinc-blende", "dislocation": "90° Shockley partial", "burgers_vector": "1/6⟨112⟩, 2.24 Å long", "line": "⟨110⟩", "glide_plane": "{111}", "form": "glide set, with the double-period reconstruction", "series": "The 90° Shockley partial by host and by form, and the dislocations of AlP.", "cell": "A periodic cell of 288 atoms, 7.7 Å long along the line, has two straight dislocations of opposite sign, joined by a ribbon of intrinsic stacking fault. Each lies 19 Å from the nearest other, and the cell was strained to cancel its mean stress, except along the line. The two cores are chemically unlike, and can carry opposite charges, which shifts each one's electrostatic potential.", "method": "Plane-wave PAW DFT, at 0 K, with no vibrations or spin–orbit coupling. Every run has a cutoff of 330 eV (the middle of its fade, and below the program's default for many elements) and Gaussian smearing of 0.01 eV. r²SCAN relaxed the structures, at its own lattice. The values in HSE06 and a dielectric-dependent r²SCAN hybrid (13.6% exact exchange, which is 1/ε∞ in r²SCAN) are single points on those. Each supercell's energy follows the DFT code's search for lower electronic states, magnetic ones included. Forces are under 0.005 eV/Å on a 1×1×2 k-mesh that is shifted by a quarter step. The final energies and bands are on Γ-centred meshes, of 1×1×6 in r²SCAN, and 1×1×4 in HSE06 and the dielectric-dependent r²SCAN hybrid.", "search": "Classical potentials, fitted to other crystals of this sort or to this one, relaxed 708 starts from elasticity, some after heating. DFT relaxed 3 of their low or well-known forms. The learned potential PET-MAD then relaxed 320 random leaps from the lowest, and DFT relaxed 2 of its other forms. Only neutral, stoichiometric cells of this period were tried.", "definition": "Energies are for each Å of one dislocation, as the mean of the two. The excess is over the same atoms in the perfect crystal, and depends on this cell. The core's energy is that less the array's anisotropic elastic energy and the fault's, such that a lone dipole of width d along x has 2 E_core + 2 K ln(d/b) + γd. So it depends on the choice of b as the core's radius. The excess volume is the cell's over the crystal's for the same atoms, at the crystal's length along the line. Forms are compared by the core's energy, with r²SCAN's elastic and fault energies in every method.", "known_errors": "This kind of calculation missed its check against measurements. Only 4 of 11 HSE06 level depths were within a factor of 1.5 (median error 61%), and those of partials in CdTe, ZnSe and GaN, which charge each other in these cells, were 680–850% too deep. r²SCAN matched 9 of 11 imaged forms, no better than guessing, missing AlN's edge and GaN's mixed core. Two spacings in CdTe were 1% and 11% too wide. Energies and bond lengths are unchecked. For the lowest forms of 12 partials and Lomer dislocations, a cell with 1.8 times the atoms changed the core's energy by 0.005 eV/Å (2%) on average, and the array's HSE06 gap by 0.05 eV (5%). Split and metallic cores can change several times as much. In 19 random cases, twice as many leaps from another seed found a lower form twice, by up to 0.015 eV/Å (4%), and once missed the first search's, by 0.07 eV/Å (12%). In 58 tests of r²SCAN, PBEsol and RPBE on small cells, these settings gave forces within 0.5% of those at 600 eV with the default cores.", "excess_energy_eV_per_ang": {"r²SCAN": 0.69, "HSE06": 0.674, "dielectric-dependent r²SCAN hybrid": 0.708}, "in_r²SCAN": {"core_energy_eV_per_ang": 0.322, "elastic_energy_eV_per_ang": 0.355, "prefactor_K_eV_per_ang": 0.174, "fault_energy_mJ_per_m2": 22, "excess_volume_ang3_per_ang": 0.1, "crystal": {"lattice_ang": {"a": 5.478}, "stiffness_GPa": {"C11": 137, "C12": 67, "C44": 67}}}, "forms": {"energy_over_r²SCAN's_lowest_form_eV_per_ang": {"glide set, with the double-period reconstruction": {"r²SCAN": 0.0, "HSE06": 0.0, "dielectric-dependent r²SCAN hybrid": 0.0}, "glide set, with the single-period reconstruction": {"r²SCAN": 0.044, "HSE06": 0.046, "dielectric-dependent r²SCAN hybrid": 0.045}, "P core: glide set, unreconstructed; Al core: another bonding, which relaxed from the start 'glide set, unreconstructed'": {"r²SCAN": 0.067, "HSE06": 0.09, "dielectric-dependent r²SCAN hybrid": 0.079}}, "agreement": "No method puts another form more than 0.005 eV/Å below r²SCAN's lowest."}, "Kohn_Sham_levels": {"about": "In eV above the perfect crystal's valence edge, as the potential at the atoms farthest from the cores places it, and at the mesh's k-points. Each lowest_empty_level includes any fall that r²SCAN finds on a mesh with 3×3 points across the line, which catches valleys away from Γ. They include the shifts from the array's strain and its fault. Where has_gap is false, bands overlap or are partly filled. bands has up to four filled and four empty ones that reach into the gap (in a magnetic cell each is one spin's), each as its lowest and highest level, its filling, and at its end nearest mid-gap its shares within 2.3 bonds of the P core and the Al core (where an even spread gives 0.11).", "r²SCAN": {"crystal's_gap": 1.92, "highest_filled_level": 1.11, "lowest_empty_level": 1.75, "has_gap": true}, "HSE06": {"crystal's_gap": 2.28, "highest_filled_level": 1.13, "lowest_empty_level": 2.17, "has_gap": true, "bands": [[-0.06, 0.17, 1.0, 0.02, 0.36], [0.01, 0.21, 1.0, 0.0, 0.52], [0.9, 1.0, 1.0, 0.0, 0.87], [1.01, 1.13, 1.0, 0.0, 0.84], [2.17, 2.35, 0.0, 0.26, 0.02], [2.21, 2.44, 0.0, 0.68, 0.0]]}, "dielectric-dependent r²SCAN hybrid": {"crystal's_gap": 2.58, "highest_filled_level": 1.17, "lowest_empty_level": 2.44, "has_gap": true}}, "structure_in_r²SCAN": {"about": "z is along the line, and y normal to {111}. The atoms nearest to a core are given as element, x, y and z in Å from its middle, and Löwdin charge in e (less the cell's mean). Atoms count as bonded within 1.2 times the crystal's bond, and like ones that share no unlike neighbour within 1.22 times their covalent radii's sum and 1.4 bonds (1.5 if both lack a neighbour). A core is named after the element of most of its oddly bonded atoms.", "cell_ang": [[18.94, -19.02, 0.02], [21.23, 19.02, -0.03], [0.0, 0.0, 7.75]], "P core": {"period_ang": 7.75, "in_7.75_ang_of_line": {"rings_of_3_4_5_or_7_atoms": {"5": 4, "7": 8}, "atoms_without_their_four_usual_neighbours": {"P bonded to 3 Al and 1 P": 4}}, "shortest_and_longest_bonds_ang": {"Al–P": [2.3, 2.49], "P–P": [2.26, 2.26]}, "least_and_greatest_bond_angle_deg": [93, 133], "least_and_greatest_Voronoi_volume_percent_over_the_crystal's": [-6.4, 6.0], "atoms": ["P -0.54 -0.26 4.70 -0.17", "P 0.85 -0.24 0.78 -0.16", "Al -0.55 0.73 2.42 0.38", "Al 0.88 0.77 6.29 0.38", "Al 0.25 -2.56 0.25 0.38", "Al 0.02 -2.59 4.15 0.38", "P -2.63 -0.26 5.56 -0.20", "P -2.69 -0.12 1.88 -0.39", "P 2.93 -0.25 1.67 -0.21", "P 3.00 -0.12 5.72 -0.40", "P 0.10 3.02 2.10 -0.39", "P 0.27 3.07 5.98 -0.39", "P 1.19 -3.37 6.00 -0.39", "P 1.17 -3.38 2.22 -0.38", "Al -3.57 0.74 7.63 0.38", "P -1.98 -3.27 0.03 -0.38", "Al -3.80 0.74 3.77 0.38", "Al -3.05 -2.49 1.96 0.39", "Al 3.90 0.74 3.74 0.39", "Al -1.00 3.84 4.02 0.39", "Al -0.99 3.85 0.11 0.39", "Al -3.08 -2.59 5.81 0.38", "P -2.10 -3.44 3.88 -0.39", "Al 3.33 -2.50 5.84 0.40", "Al 4.12 0.72 7.61 0.39", "Al 3.35 -2.60 1.96 0.38"]}, "Al core": {"period_ang": 7.75, "in_7.75_ang_of_line": {"rings_of_3_4_5_or_7_atoms": {"5": 4, "7": 8}, "atoms_without_their_four_usual_neighbours": {"Al bonded to 1 Al and 3 P": 4}}, "shortest_and_longest_bonds_ang": {"Al–P": [2.32, 2.5], "Al–Al": [2.57, 2.58]}, "least_and_greatest_bond_angle_deg": [93, 137], "least_and_greatest_Voronoi_volume_percent_over_the_crystal's": [-5.0, 8.1], "atoms": ["P 0.59 -0.27 3.57 -0.38", "Al 0.41 0.69 1.35 0.19", "P -0.95 -0.29 7.43 -0.39", "Al -0.76 0.69 5.23 0.19", "Al 0.00 -2.55 3.79 0.39", "Al -0.34 -2.58 7.66 0.41", "Al 2.73 0.69 0.22 0.17", "Al 2.81 0.49 3.89 0.39", "P -0.22 2.94 1.86 -0.39", "P -0.20 2.95 5.73 -0.39", "Al -3.07 0.69 4.10 0.18", "Al -3.16 0.50 0.03 0.39", "P 1.02 -3.34 5.81 -0.39", "P 1.03 -3.34 1.80 -0.38", "P 3.69 -0.24 5.95 -0.37", "Al -1.26 3.73 7.67 0.39", "P 3.95 -0.30 1.99 -0.39", "Al -1.29 3.75 3.81 0.39", "P -2.40 -3.26 3.89 -0.39", "P -4.05 -0.23 2.08 -0.38", "P 3.03 2.87 3.83 -0.39", "Al 2.01 3.70 5.77 0.39", "Al 3.35 -2.59 5.84 0.39", "Al 1.98 3.76 1.90 0.39", "Al 3.38 -2.61 1.92 0.40", "P -2.58 -3.42 0.01 -0.38", "P -4.30 -0.29 5.88 -0.40", "P 3.11 3.01 7.73 -0.38", "P -3.44 2.89 7.72 -0.40"]}}, "run_times": ["r²SCAN relaxations of a clean dipole's atoms and cell, in the DFT code, 3 runs (288 atoms): 390 to 497 s each on 16 vCPUs (AMD EPYC).", "r²SCAN band edges of a clean dipole, in the DFT code, 2 runs (288 atoms): 34 to 50 s each on 16 vCPUs (AMD EPYC).", "r²SCAN band edges of a clean dipole, in the DFT code (288 atoms): 24 s on one H100.", "r²SCAN single point of a clean dipole, with a search for lower electronic states, in the DFT code (288 atoms): 244 s on 16 vCPUs (AMD EPYC).", "HSE06 single point of a clean dipole, with a search for lower electronic states, in the DFT code (288 atoms): 30 s on one H200.", "dielectric-dependent r²SCAN hybrid single point of a clean dipole, with a search for lower electronic states, in the DFT code (288 atoms): 38 s on one H200.", "r²SCAN relaxations of the stacking fault alone, in the DFT code (12 atoms): 33 s on 8 vCPUs (AMD EPYC).", "a search for other forms of the cores, with the learned potential PET-MAD, 2 runs (288 atoms): 419 to 483 s each on 16 vCPUs (AMD EPYC, Intel Xeon).", "r²SCAN single point of the perfect supercell, with a search for lower electronic states, in the DFT code (288 atoms): 145 s on 16 vCPUs (AMD EPYC).", "HSE06 single point of the perfect supercell, with a search for lower electronic states, in the DFT code (288 atoms): 24 s on one H200.", "dielectric-dependent r²SCAN hybrid single point of the perfect supercell, with a search for lower electronic states, in the DFT code (288 atoms): 34 s on one H200."]}